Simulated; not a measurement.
{"formula": "Ta5Mn6Al", "space_group": "Immm", "property": "magnetocrystalline anisotropy and orbital moments", "method": {"name": "r²SCAN with spin–orbit coupling, in the projected form, by second variation, summed by tetrahedra, without the spins' canting", "program": "dft", "known_error": "On 20 ferromagnetic metals in our tests, given their measured structures and orders, it had the measured easy direction for 16 and the anisotropy constant within a factor of two for 10, but another order can reverse its sign. r²SCAN has no unique form for spins that can tilt. On 60 random magnets with small cells, in the DFT code but with smearing, older PAW data and coarser k-meshes, the spin–orbit part in its multicollinear form, which we trust less, differed from the projected form's by a median of 21%, and had the other sign for 6."}, "notes": ["With so heavy an element, second variation can be a third off a self-consistent result.", "The anisotropy is for 0 K, and includes the dipolar energy. We haven't tested the orbital moments against measurements.", "An element's sites are numbered as they come in the structure.", "The remaining notes are on the crystal's structure and ground state.", "r²SCAN can give a metal moments that are too large, or that the real one lacks, and can choose the wrong order."], "structure": {"cell": {"a": 4.274, "b": 6.053, "c": 12.856}, "sites": [["Ta", "2a", 0, 0, 0], ["Ta", "4i", 0, 0, 0.3399], ["Ta", "4j", 0.5, 0, 0.1693], ["Mn", "4h", 0, 0.2564, 0.5], ["Mn", "8l", 0, 0.248, 0.1675], ["Al", "2d", 0.5, 0, 0.5]], "relaxed_in": "r²SCAN", "starting_structure": "a guess, made by putting other elements into another crystal's structure, and relaxing or resizing it with learned potentials"}, "values": {"anisotropy_constant_MJ_per_m3": 0.37, "anisotropy_energy_meV_per_magnetic_atom": 0.19, "easy_axis": "c", "hard_axis": "b", "direction_is_clear_of_the_k_point_error": true, "spin_magnetisation_T": 0.13, "orbital_moments_μB": {"spins along c": {"Ta1": -0.02, "Ta2": -0.015, "Ta3": -0.018, "Mn1": 0.031, "Mn2": 0.017}, "spins along a": {"Ta1": -0.016, "Ta2": -0.019, "Ta3": -0.019, "Mn1": 0.024, "Mn2": 0.023}}}, "ground_state": {"method": "r²SCAN", "program": "dft", "energy_above_hull_meV_per_atom": 55, "magnetic_order": "ferromagnetic"}, "notes_on_the_results": {"notes": ["Spin–orbit coupling is added to the collinear state by second variation. In r²SCAN the spin moments within atomic spheres are Ta1 −0.18, Ta2 −0.16, Ta3 −0.15, Mn1 0.78, Mn2 0.39, Al −0.03 μB. The magnetic atoms are taken to be those of Mn1.", "The easiest direction is c. Spins along a cost 0.193 meV per magnetic atom more, and along b, the hardest, 0.351. The barrier between the first two is K = 0.371 MJ/m³, to within about 0.095 from the k-points and how they are summed.", "In meV per magnetic atom, the energy along a less that along c is made of +0.220 from spin–orbit coupling in second variation with smearing, −0.027 from removing the smearing and −0.001 from the dipolar fields between the atoms (without a sample's shape). Half the change in each element's spin–orbit energy is Ta +0.233, Mn −0.006, Al +0.000. That splits what two elements cause together equally between them, and would add up to the first part if second order were exact.", "Orbital moments are means over a site's atoms, projected on orthogonalised (Löwdin) atomic orbitals, in second variation, and positive where parallel to the atom's spin.", "The anisotropy field 2|K|/M would be 7.4 T and the hardness 5.43, but no field, magnetic hardness or energy product is given as a value where μ₀M is under 0.2 T.", "The dipolar part is summed over the spin density of the run without spin–orbit coupling. It leaves out each atom's field on itself, taking an atom to be all the points that lie nearest to it.", "In its projected form, r²SCAN sees the spin density only along the direction that is being tested, so a tilt of the spins away from that direction has no exchange field. Symmetry lets the spins cant when they lie along some of these directions. The projected form leaves out the energy of that canting, which can exceed the whole anisotropy, and reverse its sign.", "The finest k-mesh has 6,561 points. The directions' energies are summed on it by tetrahedra, which have no smearing but converge more slowly with the k-mesh. The density, the spin and orbital moments and the elements' shares have a Gaussian smearing of 0.1 eV. The PAW data and the cutoff, of 528 eV, are the defaults of the DFT code."]}, "run_times": {"this_property": ["r²SCAN single point (12 atoms, 243 k-points, spin-polarised): 43 s on 8 vCPUs (Intel Xeon).", "NumPy and SciPy, dipolar sum over the spin density: 7 s on 8 vCPUs (Intel Xeon).", "r²SCAN single point with force-theorem magnetic anisotropy, continued from the converged state, 2 runs (12 atoms, 243 k-points, spin-polarised): 8.6 min (1,944-point k-mesh for the non-self-consistent bands) and 20 min (6,561-point k-mesh for the non-self-consistent bands) on 8 vCPUs (Intel Xeon).", "Together these used 4.0 vCPU-hours."]}}